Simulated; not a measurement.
{"film": "amorphous In₂O₃", "defect": "an added N₂ molecule", "series": "N₂ molecules in amorphous In₂O₃, from site to site", "method": "Plane-wave PAW DFT in our DFT code, at the one k-point (¼, ¼, ¼) and at the film's own fixed lattice. r²SCAN found the structures, with the middle of a smooth cutoff at 330 eV in the searches and then at 540 eV. HSE06, DD-PBE0 and HISS are single points at those structures, at 510 eV. DD-PBE0 has 1/ε∞ = 0.243 of exact exchange, by the film's calculated ε∞, and HISS is a double range-separated hybrid. An even number of electrons was relaxed without spin, and then tested for a lower magnetic state in r²SCAN, but not in the hybrids. \"HSE06, relaxed\" is no single point, but has each structure converged again in HSE06. At each charge DFT relaxed starting structures about the site. Where a first round of those gave a form of the wanted sort, with an even number of electrons, a learned potential proposed more. The lowest form of that sort was taken, which needn't be the lowest in the cell. Where hops were searched, it then settled, step by step, into any lower minimum that it reaches with its charge kept, either over less than 0.2 eV or, if that minimum is no hop away, by a way no higher than its lowest hop. The film wasn't annealed about it. Only whole, neutral N₂ was searched. The first starts lay within about 3.5 Å of the chosen O, and were followed wherever they relaxed to. No dispersion correction was added, which would lower a molecule's energy in the film. Its turning and rattling are treated as harmonic vibrations, which is crude in a wide void. A formation energy counts from the free molecule at rest. The edges are from a 2×2×2 mesh through Γ. Electrons that spread over more than a quarter of the atoms are the band's, and give no value. Atoms' charges and spins, lengths and harmonic wavenumbers are r²SCAN's, the last with all but the defect's own atoms held. A free energy adds the ideal gases, those atoms' modes and an O₂'s spin states, less the chosen O's three modes for each O of the film that those atoms include or replace, and no other change in the film's vibrations or edges. To see whether the glass itself had relaxed, each of r²SCAN's forms was undone and relaxed, which can miss a gain. A form one hop away wasn't, and may include one. It's the end of a hop that was recorded, and others may end lower. In, Ga and Zn count as bonded to O, F or N within 2.65, 2.35 and 2.5 Å, and to Cl within 0.35 more. Two anions are bonded within 2.1 Å, or 2.3 with Cl. A metal's count of O leaves out an added O₂. Its bond to O is broken or made if it passes that length by 0.15 Å on both sides. Coordinates are in Å from the middle of the defect's anions, or from the O that has most of a lone hole, as are a form's distances to the chosen site and to other forms. The film's change leaves out any atom that is added or taken out, with its bonds.", "film's_making": "The film is modelled by 7 cubic, periodic and stoichiometric cells of 180 atoms, with no surface and no hydrogen of their own. A learned potential cooled each from a melt, at 30 K/ps from 1,900 to 700 K, at no pressure. Most compositions were cooled more slowly, but those like this one then tend to crystallise. 5 more of this film's cells were dropped for beginning to crystallise. r²SCAN relaxed the cells to zero pressure, though a cube keeps a shear stress of about 1 GPa, and aged them: it put a vacancy (neutral, and +2) or a proton at each O, or a hydride beside each metal atom, relaxed, undid that and relaxed again, and kept any form that was over 0.04 eV lower with no O–O or metal–metal bond. A wider search can still find lower ones. A sputtered or ALD film isn't made so, and its structure may differ.", "known_errors": "At 30 sites of ten such defects in three compositions, r²SCAN's search was repeated with up to twice the starts and other random shakes. Of their 55 forms, 51 kept their energy within 0.05 eV. The other four differed by 0.3 to 0.5 eV (20 to 35% of r²SCAN's mean gap), two each way, so a search can miss a lower form. In cells four times as large, relaxed again in r²SCAN at the lower cutoff and with no new search, 55 formation energies moved by 0.13 eV, and 39 levels by 0.12 (root mean squares; both about 9% of that gap). Those of charged added O, of two holes and of two trapped electrons moved by up to 0.5. At the same structures, 16 r²SCAN levels differed in VASP by 0.04 eV, and 47 formation energies by 0.08 (root mean squares; 3 and 6% of that gap).", "lab_check": "No energy or level of this defect in an amorphous film was compared with a measurement, so those and their trends with composition are unchecked.", "cell": {"atoms": "In72 O108", "side_Å": 13.59, "film's_density_g/cm³": 6.77}, "site": "cell 7, site 117, an O that was chosen beside its cell's widest void", "cell's_gap_eV": {"r²SCAN": 1.05, "HSE06": 2.04, "DD-PBE0": 2.67, "HISS": 3.0, "HSE06, relaxed": 2.14}, "charges": [{"charge": "0", "starting_structures": "27, of which 1 went to another place or bonding", "it_is": "an N₂ molecule", "bonds": ["N–N at 1.096 Å"], "its_anions": [{"atom": "N", "its_metals_(and_how_many_O_each_has)": "none", "Bader_charge_e": -0.01}, {"atom": "N", "its_metals_(and_how_many_O_each_has)": "none", "Bader_charge_e": -0.09}], "from_the_chosen_site_Å": 2.36, "film's_change": {"furthest_move": "O by 0.45 Å", "bonds_broken": "1 In–O"}, "atoms_within_3.5_Å_xyz": "N -0.34 0.43 0.04; N 0.34 -0.43 -0.04; O 0.11 -0.61 -2.74; O 0.51 1.70 2.23; O -0.46 -1.14 2.60; O 0.85 2.55 -1.13; In -1.38 -2.34 1.25; O -2.93 -0.65 -0.36; O 2.63 -0.02 -1.75; In 1.32 -0.17 2.89; In 1.10 1.25 -2.75; In -1.80 -1.37 -2.34; In 1.76 -1.95 -2.06; In -1.43 2.48 1.81; In 1.63 2.94 0.91", "its_own_atoms'_wavenumbers_cm⁻¹": [2364, 221, 203, 185, 172, 110], "formation_energy_eV": {"r²SCAN": 0.75, "HSE06": 1.15, "DD-PBE0": 1.13, "HISS": 1.09, "HSE06, relaxed": 1.12}, "to_add_for_a_free_energy_eV": {"against": "1 bar of N₂", "100 °C": 0.59}}], "note_on_the_runs": "A run of rough relaxations has up to four, with the time of all and the steps of the longest.", "run_times": ["rough r²SCAN relaxations of a search, in our DFT code, 8 runs (180 to 182 atoms): 128 to 1,001 s each on 4 vCPUs (AMD EPYC, Intel Xeon).", "relaxations with a learned potential, and not DFT (182 atoms): 8 s on one shared H100.", "r²SCAN relaxation and single point, in our DFT code (182 atoms): 293 s on 8 vCPUs (AMD EPYC).", "single points in HSE06, DD-PBE0, HISS, with the search for lower states, in our DFT code (182 atoms): 42 s on one H100.", "HSE06 relaxation and single point, in our DFT code, 2 runs (180 to 182 atoms): 21 to 26 s each on one H100.", "r²SCAN force constants by finite differences, in our DFT code, 2 runs (180 to 182 atoms): 1,133 to 1,154 s each on 8 vCPUs (Intel Xeon).", "the molecule N₂ in each method, with its modes, in our DFT code (2 atoms): 178 s on 8 vCPUs (Intel Xeon).", "rough r²SCAN relaxations of a search, in our DFT code (180 atoms): 52 s on 8 vCPUs (AMD EPYC).", "r²SCAN relaxation and single point, in our DFT code (180 atoms): 17 s on one H200.", "single points in HSE06, DD-PBE0, HISS, with the search for lower states, in our DFT code (180 atoms): 46 s on one H200.", "single points in r²SCAN, HSE06, DD-PBE0, HISS, with the search for lower states, in our DFT code (180 atoms): 144 s on one H200.", "single points in HSE06, with the search for lower states, in our DFT code (180 atoms): 45 s on one H200."]}